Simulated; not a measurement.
{"formula": "Y4Se7S", "space_group": "P1", "property": "effective masses", "method": {"name": "r²SCAN without spin–orbit coupling or phonons, as the bare bands' conductivity masses, averaged over each edge's carriers at 300 K", "program": "The DFT code and BoltzTraP2 26.3.1"}, "notes": ["A carrier's mass is the harmonic mean over directions.", "The distance to the next band is the least at one k-point, among the states within 0.1 eV of the edge.", "Coordinates of k are in the reciprocal axes of the conventional cell."], "caution": "Some of these results are doubtful; see the notes after them.", "structure": {"cell": {"a": 4.058, "b": 8.234, "c": 8.212, "alpha": 90.2, "beta": 90.03, "gamma": 89.95}, "sites": [["Y", "1a", 0, 0, 0], ["Y", "1a", 0.048, 0.4998, 0.0102], ["Y", "1a", 0.4837, 0.7602, 0.56], ["Y", "1a", 0.5585, 0.2475, 0.5589], ["Se", "1a", 0.0297, 0.5008, 0.6534], ["Se", "1a", 0.0865, 0.2452, 0.2865], ["Se", "1a", 0.4632, 0.0058, 0.2798], ["Se", "1a", 0.5132, 0.753, 0.9127], ["Se", "1a", 0.5291, 0.2503, 0.9126], ["Se", "1a", 0.578, 0.5081, 0.282], ["Se", "1a", 0.9532, 0.7476, 0.2858], ["S", "1a", 0.0103, 0.0001, 0.6514]], "relaxed_in": "r²SCAN", "starting_structure": "a guess, made by putting other elements into another crystal's structure, and relaxing or resizing it with learned potentials"}, "values": {"electron_mass_mₑ": 0.39, "electron_masses_by_direction_mₑ": {"at 3° from the normal to the ab plane": 0.57, "across that direction": 0.34}, "electron_density_of_states_mass_mₑ": 0.41, "effective_density_of_conduction_states_at_300_K_per_cm3": 6.6e+18, "conduction_bottom_at": "Γ", "distance_to_the_next_conduction_band_eV": 0.71, "hole_mass_mₑ": 0.16, "hole_masses_by_direction_mₑ": {"along b": 0.074, "along a": 0.18, "along c": 4.4}, "hole_density_of_states_mass_mₑ": 1.7, "effective_density_of_valence_states_at_300_K_per_cm3": 5.5e+19, "valence_top_at": "zone-boundary point k = (0.5, 0.5, −0.5)", "distance_to_the_next_valence_band_eV": 0.01}, "ground_state": {"method": "r²SCAN", "program": "dft", "energy_above_hull_meV_per_atom": 34, "magnetic_order": "none"}, "notes_on_the_results": {"notes": ["The gap of these bands, 0.16 eV, is well under HSE06's with spin–orbit coupling, 0.43, so a light band's mass is probably too light.", "A check of the slopes at some points suggests that the interpolation makes the holes about 10% too light.", "The remaining notes are on the crystal's structure and ground state.", "In r²SCAN, a gap as narrow as this crystal's is often half the real one, or less."], "on_the_method": {"known_error": "These bands' gap is far from HSE06's, which our tests don't cover, and a light band's mass can then be off by a factor of two or more."}}, "run_times": {"this_property": ["r²SCAN single point with band energies, 5 runs (12 atoms, 80 k-points): from 16 s (bands at 92 k-points) to 36 s (bands at 270 k-points) on 16 vCPUs (AMD EPYC), summing to 2.4 min.", "r²SCAN single point with band energies (12 atoms, 80 k-points, bands at 1 k-point): 29 s on 4 vCPUs (AMD EPYC).", "BoltzTraP2, band interpolation and Boltzmann transport (12 atoms, 3 bands, 634 irreducible k-points): 7 s on 4 vCPUs (AMD EPYC).", "Together these used 41 vCPU-minutes."]}}